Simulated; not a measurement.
{"formula": "Sc6SbTe2", "space_group": "Pnma", "property": "magnetic ground state among collinear orders", "method": {"name": "r²SCAN", "program": "dft", "known_error": "On metals with no moment on V to Ni or in an f shell in our tests, it told rightly whether a magnet has a net moment or is an antiferromagnet in 4 of 7, gave moments to 7 of 18 that have no magnetic order, and made weak magnets' moments several times too large. Its competing phases and elements may have used any of our builds. Put on one zero, their energies agreed within 0.13 meV per atom in nine of ten, but about one magnetic run in fifty ended in another state."}, "notes": ["The moments are spins alone, and a site's is that within a sphere whose radius is about 0.4 of its atom's shortest bond.", "A label such as Sc1 counts that element's sites, in the structure's order.", "The values with spin–orbit coupling rest on a further run, with no atom moved and the spins started along c. All the others leave it out.", "The polarisation is averaged over about 0.1 eV."], "caution": "Some of these results are doubtful; see the notes after them.", "structure": {"cell": {"a": 19.947, "b": 4.02, "c": 10.713}, "sites": [["Sc", "4c", 0.0078, 0.25, 0.1052], ["Sc", "4c", 0.1066, 0.25, 0.8399], ["Sc", "4c", 0.162, 0.25, 0.5332], ["Sc", "4c", 0.2736, 0.25, 0.2522], ["Sc", "4c", 0.3629, 0.25, 0.569], ["Sc", "4c", 0.4695, 0.25, 0.8767], ["Sb", "4c", 0.424, 0.25, 0.1442], ["Te", "4c", 0.1254, 0.25, 0.2742], ["Te", "4c", 0.2357, 0.25, 0.9667]], "relaxed_in": "r²SCAN", "starting_structure": "a guess, made by putting other elements into another crystal's structure, and relaxing or resizing it with learned potentials"}, "values": {"magnetic_order": "ferromagnetic", "kind_of_order_is_decided_in_this_method": false, "net_moment_μB_per_formula_unit": 0.58, "magnetisation_T": 0.031, "site_moments_μB": {"Sc1": 0.04, "Sc2": 0.05, "Sc3": 0.08, "Sc4": 0.08, "Sc6": 0.11}, "spin_polarisation_at_fermi_level_percent": 19, "with_spin_orbit": {"net_spin_moment_μB_per_formula_unit": 0.67}, "without_it_on_the_same_k_points": {"net_spin_moment_μB_per_formula_unit": 0.67}, "list_of_orders": [{"order": "parallel spins", "energy_meV_per_magnetic_atom": 0}, {"order": "no moments", "energy_meV_per_magnetic_atom": 1.6}]}, "ground_state": {"method": "r²SCAN", "program": "dft", "energy_above_hull_meV_per_atom": 0}, "notes_on_the_results": {"notes": ["By their coarse meshes of k-points, the list's energies can be several meV off.", "The magnetic order is undecided, since the lowest states are too close to rank with confidence. One of them has no moments, and the values are for another. DFT often gives a metal weak moments that the real one lacks, so this one's may not be real.", "No state is clearly lower than this one, of those found from 12 collinear starts. The list's distances and energies, per magnetic atom, are from rougher runs with fewer k-points, on the structure relaxed from parallel spins. With the full k-points, and relaxed only where that promised a gain, the best other state lies 1.1 meV per magnetic atom higher. One rougher run, whose opposed spins are slight within the atomic spheres, ended 0.5 meV per magnetic atom below parallel spins, and isn't counted among the other states. The atoms that count as magnetic here are half of the Sc."]}}